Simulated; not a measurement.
{"material": "P6₃mc GaN(11-20) on Pnna BiNbO₄(010)", "family": "junctions of semiconductors and insulators", "design": {"substrate": "BiNbO4", "film": "GaN", "fit": 1}, "method": "One abrupt interface between two stoichiometric slabs in vacuum, at 0 K, with the film strained to the substrate. Indices are on the axes of each space group's standard setting. Each crystal was relaxed beforehand in r²SCAN+rVV10 in VASP. The learned potential PET-MAD ranked its faces and endings, and with D3 chose the arrangement, and but for magnetic metals and some other magnets set the film's thinning and inner displacements and each slab's far face, which DFT holds as they are. r²SCAN+rVV10 in our DFT code (PAW, 480 eV, dipole correction) relaxed up to 6 Å on each side of the interface, and the same atoms of each slab alone, for up to three pairs of endings. The values are those of the pair with the highest work of separation less the cost of its two cuts, which is the potential's less what the bare slabs gain in DFT. Band edges are those of the unstrained bulk crystals in HSE06, plus any spin–orbit shift, lined up by the atoms' potentials in each slab's middle, and followed to the interface along any field there. The spin–orbit shifts of BiNbO₄ are HSE06's own, on that build. They're how far the whole zone's edges move, against the mean potential, when the coupling is turned on. The spin–orbit shifts of GaN are from r²SCAN in VASP.", "check_against_measurements": {"summary": "The valence offsets were compared with published measurements on 103 pairs, whatever face was measured, and the conduction offsets on 40, many of them derived from measured gaps. They were 0.91 and 0.93 eV off (root mean square). Half of the valence offsets were within 0.38 eV, but 19 missed by over 1 eV, and the worst by 3.9 eV. Sorted afterwards, those with a face that is said to be made neutral by a partly filled plane, or with a warning of a field, did no better than predicting no change, and those with a gap of over 6 eV were about 1.2 eV off. The work and the dipole are unchecked. About a fifth of the library was added after this comparison: most of its magnets, ordered alloys and semimetals, every crystal of over 24 atoms, and those with Pr, Nd or a noble gas.", "properties": {"valence offset": {"bar": "missed, with a mean error in a change of 0.92 eV, against a bar of 0.35 and 1.76 for predicting no change", "least_change_taken_as_resolved": "0.95 eV"}, "conduction offset": {"bar": "missed, with a mean error in a change of 0.70 eV, against a bar of 0.35 and 1.42 for predicting no change", "least_change_taken_as_resolved": "0.95 eV"}}}, "warnings": ["Nothing tests how far the two crystals would react in time, or whether this interface could be grown. Other faces, endings or oxygen contents can give very different values."], "caution": "Some of these results are doubtful; see the notes after them.", "substrate": {"formula": "BiNbO4", "space_group": "Pnna", "lattice_lengths_A": [5.681, 11.672, 4.98], "face": "(010)", "cells_in_the_ending": 1, "outer_planes_before_relaxing": "Bi, O₂ at 1.2 Å, O₂ at 2.2 Å, Nb₂ at 2.9 Å (the cut goes through a plane of Bi₂, and leaves it partly filled, with Bi)", "on_the_relaxed_bare_face": "each element's outermost atom lies at a depth of 0.0 Å for Bi, 0.5 Å for O and 2.1 Å for Nb", "hse06_gap_eV": 4.03, "r2scan_rvv10_gap_without_spin_orbit_coupling_eV": 3.42, "spin_orbit_coupling_included": true, "bare_ionisation_energy_eV": 5.95, "bare_electron_affinity_eV": 1.92}, "film": {"formula": "GaN", "space_group": "P6_3mc", "lattice_lengths_A": [3.182, 3.182, 5.183], "face": "(11-20)", "cells_in_the_ending": 1, "outer_planes_before_relaxing": "Ga₂N₂, Ga₂N₂ at 1.6 Å", "on_the_relaxed_bare_face": "each element's outermost atom lies at a depth of 0.0 Å for N and 0.2 Å for Ga", "note": "The lattice lengths are the unstrained crystal's, and the bare levels the strained film's.", "hse06_gap_eV": 3.2, "r2scan_rvv10_gap_without_spin_orbit_coupling_eV": 2.32, "spin_orbit_coupling_included": true, "bare_ionisation_energy_eV": 6.6, "bare_electron_affinity_eV": 3.4}, "fit": "1 cell of GaN(11-20) on 1 of BiNbO₄(010), with [0001] along [001], in 28.3 Å² and 96 atoms; the film is strained by +3.1% and −3.9% in the plane and +0.1% along its normal", "values": {"valence_offset_eV": 1.5, "conduction_offset_eV": 0.67, "work_of_separation_J_per_m2": 1.17, "shortest_distance_across_A": 1.99, "interface_dipole_eV": 2.14, "alignment": "staggered (type II), with the lower conduction edge in BiNbO₄ and the higher valence edge in GaN"}, "standard_errors": {}, "definitions": {"valence_offset_eV": "The film's valence edge less the substrate's.", "conduction_offset_eV": "The film's conduction edge less the substrate's.", "work_of_separation_J_per_m2": "The energy to part the interface into two relaxed slabs, with the film still strained.", "shortest_distance_across_A": "The shortest distance between an atom of the substrate and one of the film.", "interface_dipole_eV": "How far joining raises the film's levels against the substrate's, from where a common vacuum level puts them."}, "search": ["the learned potential PET-MAD, with D3's dispersion, relaxed 32 placings, and has a work of separation of 1.19 J/m² for this one", "BiNbO₄ ends, before relaxing and in one cell of its face, in Bi, O₂ at 1.2 Å, O₂ at 2.2 Å, Nb₂ at 2.9 Å (the cut goes through a plane of Bi₂, and leaves it partly filled, with Bi)", "GaN ends, before relaxing and in one cell of its face, in Ga₂N₂, Ga₂N₂ at 1.6 Å"], "other_endings": [], "bonding": "shortest distance across 1.99 Å (Ga–O, the film's atom first); contacts within 1.17 times their covalent radii and 0.7 Å of both atoms' shortest: Ga–O 7.1 per nm² at 1.99–2.05 Å, N–Bi 3.5 per nm² at 2.19 Å", "structure": {"cell_A": [[4.98, 0.0, 0.0], [0.0, 5.681, 0.0], [0.0, 0.0, 56.0]], "symbols": "Bi O O O O Nb Nb O O O O Bi Bi O O O O Nb Nb O O O O Bi Bi O O O O Nb Nb O O O O Bi Bi O O O O Nb Nb O O O O Bi Ga Ga N N Ga Ga N N Ga Ga N N Ga Ga N N Ga Ga N N Ga Ga N N Ga Ga N N Ga Ga N N Ga Ga N N Ga Ga N N Ga Ga N N Ga Ga N N", "substrate_atoms": 48, "positions_from_the_learned_potential_A": [[3.58, 4.16, 7.43], [0.29, 5.04, 8.15], [4.37, 2.34, 8.01], [2.46, 0.7, 9.21], [2.59, 3.71, 9.23], [3.71, 1.89, 9.78], [1.11, 4.85, 9.89], [4.96, 0.7, 10.56], [0.07, 3.49, 10.53], [2.04, 5.19, 11.65], [2.89, 2.36, 11.55], [3.61, 4.26, 12.74], [1.37, 1.42, 12.74], [2.91, 0.47, 13.9], [2.07, 3.31, 13.9], [4.96, 4.88, 14.99], [0.02, 2.04, 14.99], [1.24, 3.7, 15.66], [3.73, 0.86, 15.66], [2.51, 4.88, 16.33], [2.47, 2.04, 16.33], [4.56, 0.47, 17.43], [0.42, 3.31, 17.43], [3.86, 4.26, 18.58], [1.12, 1.42, 18.58], [0.42, 5.21, 19.73], [4.56, 2.37, 19.73], [2.47, 0.8, 20.83], [2.51, 3.64, 20.83], [3.73, 1.98, 21.5], [1.24, 4.82, 21.5], [0.02, 0.8, 22.17], [4.96, 3.64, 22.17], [2.07, 5.21, 23.26], [2.91, 2.37, 23.26], [3.61, 4.26, 24.42], [1.37, 1.42, 24.42], [3.07, 0.58, 25.47], [1.93, 3.43, 25.52], [4.66, 4.53, 26.82], [0.4, 1.67, 26.94], [1.21, 3.59, 27.4], [3.78, 0.74, 27.29], [2.16, 5.17, 27.85], [2.81, 2.23, 27.7], [4.22, 0.4, 29.28], [0.87, 3.24, 29.28], [1.36, 0.93, 29.46], [1.66, 0.82, 48.33], [4.15, 2.32, 48.33], [3.46, 0.61, 48.56], [0.97, 2.53, 48.57], [1.55, 3.49, 47.01], [4.04, 5.34, 47.01], [3.47, 3.48, 46.97], [0.98, 5.35, 46.97], [1.55, 0.64, 45.35], [4.04, 2.51, 45.35], [3.48, 0.63, 45.38], [0.99, 2.51, 45.38], [1.55, 3.47, 43.79], [4.04, 5.36, 43.78], [3.48, 3.48, 43.78], [0.99, 5.35, 43.79], [1.55, 0.63, 42.19], [4.04, 2.52, 42.19], [3.48, 0.64, 42.19], [0.99, 2.51, 42.19], [1.55, 3.47, 40.6], [4.04, 5.36, 40.6], [3.48, 3.48, 40.6], [0.99, 5.35, 40.6], [1.55, 0.63, 39.0], [4.04, 2.52, 39.0], [3.48, 0.64, 39.0], [0.99, 2.51, 39.0], [1.55, 3.47, 37.41], [4.04, 5.36, 37.41], [3.48, 3.48, 37.41], [0.99, 5.35, 37.41], [1.55, 0.64, 35.84], [4.04, 2.52, 35.81], [3.48, 0.65, 35.82], [0.99, 2.51, 35.82], [1.55, 3.48, 34.22], [4.04, 5.35, 34.23], [3.48, 3.48, 34.23], [0.98, 5.35, 34.29], [1.57, 0.67, 32.75], [4.02, 2.52, 32.58], [3.48, 0.65, 32.62], [0.97, 2.51, 32.61], [1.6, 3.58, 31.09], [4.07, 5.21, 31.1], [3.44, 3.47, 31.06], [0.97, 5.35, 31.25]], "relaxed_positions_A": [[3.58, 4.16, 7.43], [0.29, 5.04, 8.15], [4.37, 2.34, 8.01], [2.46, 0.7, 9.21], [2.59, 3.71, 9.23], [3.71, 1.89, 9.78], [1.11, 4.85, 9.89], [4.96, 0.7, 10.56], [0.07, 3.49, 10.53], [2.04, 5.19, 11.65], [2.89, 2.36, 11.55], [3.61, 4.26, 12.74], [1.37, 1.42, 12.74], [2.91, 0.47, 13.9], [2.07, 3.31, 13.9], [4.96, 4.88, 14.99], [0.02, 2.04, 14.99], [1.24, 3.7, 15.66], [3.73, 0.86, 15.66], [2.51, 4.88, 16.33], [2.47, 2.04, 16.33], [4.56, 0.47, 17.43], [0.42, 3.31, 17.43], [3.86, 4.26, 18.58], [1.12, 1.42, 18.58], [0.42, 5.21, 19.73], [4.56, 2.37, 19.73], [2.47, 0.8, 20.83], [2.51, 3.64, 20.83], [3.73, 1.98, 21.5], [1.24, 4.82, 21.5], [0.02, 0.8, 22.17], [4.96, 3.64, 22.17], [2.07, 5.21, 23.26], [2.91, 2.37, 23.26], [3.61, 4.26, 24.42], [1.37, 1.42, 24.42], [3.08, 0.57, 25.46], [1.93, 3.42, 25.5], [4.67, 4.53, 26.81], [0.39, 1.68, 26.92], [1.21, 3.57, 27.41], [3.79, 0.73, 27.29], [2.16, 5.16, 27.86], [2.81, 2.22, 27.68], [4.23, 0.39, 29.27], [0.87, 3.23, 29.27], [1.37, 0.89, 29.48], [1.65, 0.81, 48.34], [4.14, 2.3, 48.34], [3.46, 0.6, 48.57], [0.97, 2.51, 48.57], [1.55, 3.47, 47.02], [4.04, 5.32, 47.02], [3.47, 3.46, 46.97], [0.98, 5.33, 46.97], [1.55, 0.62, 45.36], [4.04, 2.49, 45.36], [3.48, 0.61, 45.39], [0.99, 2.5, 45.39], [1.54, 3.45, 43.79], [4.04, 5.34, 43.79], [3.47, 3.46, 43.79], [0.98, 5.33, 43.79], [1.54, 0.61, 42.2], [4.04, 2.5, 42.2], [3.47, 0.62, 42.2], [0.98, 2.49, 42.2], [1.54, 3.45, 40.61], [4.04, 5.34, 40.6], [3.47, 3.46, 40.6], [0.98, 5.33, 40.61], [1.54, 0.61, 39.01], [4.04, 2.5, 39.01], [3.47, 0.62, 39.01], [0.98, 2.49, 39.01], [1.54, 3.45, 37.42], [4.04, 5.34, 37.42], [3.47, 3.46, 37.42], [0.98, 5.33, 37.42], [1.55, 0.62, 35.85], [4.04, 2.5, 35.82], [3.47, 0.63, 35.82], [0.98, 2.49, 35.82], [1.55, 3.46, 34.23], [4.04, 5.33, 34.23], [3.48, 3.46, 34.24], [0.98, 5.33, 34.29], [1.57, 0.65, 32.76], [4.02, 2.5, 32.59], [3.48, 0.63, 32.61], [0.97, 2.49, 32.61], [1.59, 3.55, 31.1], [4.06, 5.19, 31.11], [3.44, 3.44, 31.06], [0.97, 5.33, 31.25]], "largest_force_eV_per_A": 0.008}, "notes_on_the_results": {"warnings": ["BiNbO₄'s bare levels, and so the dipole, are those of its partly filled plane, and may be far from a real surface's. So may the line-up, where the crystals hardly bond.", "The comparison with measurements had no search of the whole zone, and took every spin–orbit shift from r²SCAN, so it doesn't test how the edges of BiNbO₄ are found here."]}, "run_times": ["structure search with the learned potential PET-MAD and D3 (96 atoms): 195 s on 16 vCPUs (Intel Xeon).", "r²SCAN+rVV10 potentials and edges of a bulk crystal in our DFT code, 2 runs (4 to 24 atoms): 6 s each on 16 vCPUs (AMD EPYC, Intel Xeon).", "HSE06 band edges of a bulk crystal in our DFT code (24 atoms): 8 s on 60 vCPUs (AMD EPYC).", "HSE06 band edges of a bulk crystal in our DFT code (4 atoms): 9 s on 16 vCPUs (Intel Xeon).", "r²SCAN+rVV10 relaxation of a slab in our DFT code, 3 runs (48 to 96 atoms): 56 to 493 s each on 16 vCPUs (Intel Xeon).", "r²SCAN+rVV10 single point of a slab in our DFT code, 3 runs (48 to 96 atoms): 24 to 93 s each on 16 vCPUs (Intel Xeon).", "HSE06 band edges of BiNbO₄, at listed points and over the zone, in our DFT code (24 atoms): 23 s on 16 vCPUs (Intel Xeon).", "HSE06 band edges of BiNbO₄ over the zone, without and with spin–orbit coupling, each started from r²SCAN, in our DFT code (24 atoms): 399 s on 16 vCPUs (Intel Xeon).", "HSE06 band edges of GaN, at listed points and over the zone, in our DFT code (4 atoms): 8 s on 16 vCPUs (AMD EPYC)."]}